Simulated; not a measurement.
{"series": "Local modes of C_Si–S_Si in silicon, by charge", "what_changes": "the charge", "about": "These values are gathered from the members' own records, and the series may have further members that aren't given here. A pair of members is compared in the methods that have both. The methods disagree on it if two put it in opposite orders, each by more than any stated margin, and it's otherwise too close to tell if one is within that margin. Signs are counted likewise. A percentage is null where the mean size is within the margin. Agreement between methods doesn't show that they're right.", "quantities": [{"quantity": "the harmonic wavenumber of the highest local vibrational mode of the defect's light atoms and their neighbours, in cm⁻¹", "methods_and_checks": ["Plane-wave PAW DFT in VASP, by finite displacements, in cells of 64 to 224 sites. Each method relaxes the defect itself, on one fixed lattice. A mode counts as local only outside the host's phonon bands, so a defect with none may still vibrate faster than one whose mode lies in a gap between them. Another method's value is for the mode that is highest in r²SCAN, though it may not be that method's own highest. It's r²SCAN's value times their ratio, which may be from a smaller cell or fewer k-points. A small v is a vacancy. For modes of heavier atoms, r²SCAN passed a check against 45 measured lines in semiconductors, with none in an oxide. It found no mode for one. Its harmonic values of the rest were 2.0% off on average and 9% at worst, and its changes between defects in one host were 8% off, with the right sign in 269 of the 270 that were over 3%. HSE06 was about 2% off, and PBEsol and RPBE 3 to 4% too low."], "members": [{"member": "0", "note": "In r²SCAN it lies 52% above the host's phonon bands. The light atom with the largest share is C (81%), which is nearest to Si at 1.86 Å and Si at 1.86 Å.", "r²SCAN": 789.0, "HSE06": 804.0, "PBEsol": 785.0, "RPBE": 781.0}, {"member": "+1", "note": "In r²SCAN it lies 40% above the host's phonon bands. The light atom with the largest share is C (80%), which is nearest to Si at 1.91 Å and Si at 1.91 Å.", "r²SCAN": 726.0, "HSE06": 737.0, "PBEsol": 756.0, "RPBE": 741.0}], "agreement": {"margin": 10.0, "all methods": {"on_each_member's_sign": {"agree": 2, "disagree": 0}, "on_each_pair's_order": {"agree": 1, "disagree": 0}}, "HSE06 against r²SCAN": {"on_each_member's_sign": {"agree": 2, "disagree": 0}, "on_each_pair's_order": {"agree": 1, "disagree": 0}, "mean_difference": 13.0, "mean_absolute_difference_as_percent_of_the_mean_size": 1.7, "mean_absolute_difference_in_changes_between_members_as_percent_of_their_mean_size": 6.3}, "PBEsol against r²SCAN": {"on_each_member's_sign": {"agree": 2, "disagree": 0}, "on_each_pair's_order": {"agree": 1, "disagree": 0}, "mean_difference": 13.0, "mean_absolute_difference_as_percent_of_the_mean_size": 2.2, "mean_absolute_difference_in_changes_between_members_as_percent_of_their_mean_size": 54.0}, "RPBE against r²SCAN": {"on_each_member's_sign": {"agree": 2, "disagree": 0}, "on_each_pair's_order": {"agree": 1, "disagree": 0}, "mean_difference": 3.5, "mean_absolute_difference_as_percent_of_the_mean_size": 1.5, "mean_absolute_difference_in_changes_between_members_as_percent_of_their_mean_size": 36.5}}}]}